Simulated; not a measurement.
{"series": "Reactions of Mo(acac)3 in the gas: exchange at Mo–acac", "what_changes": "the other molecule", "about": "These values are gathered from the members' own records, and the series may have further members that aren't given here. A pair of members is compared in the methods that have both. The methods disagree on it if two put it in opposite orders, each by more than any stated margin, and it's otherwise too close to tell if one is within that margin. Signs are counted likewise. A percentage is null where the mean size is within the margin. Agreement between methods doesn't show that they're right.", "quantities": [{"quantity": "the reaction's enthalpy at 298 K, in kJ/mol", "methods_and_checks": ["Single points in def2-TZVPD in PySCF, on ωB97X-D3(BJ) structures (or in a few cases ωB97X-V's) that the learned potential OrbMol-v2 proposed, with harmonic thermal terms. Each is one reaction of free molecules in the gas, which was listed by rule, and the pair may react faster in another way. Against measurements on small molecules, ωB97M-V missed three of our five marks. Its reaction enthalpies are off by 7 kJ/mol on average (8%) in 27 cases with no transition metal, which passed, and by 20 (24%) in 14 with one, which missed. Its 16 rates of abstraction are off threefold on average, which passed. Its 12 other rates are off twentyfold, and their changes between like cases by 106%, which missed. The worst are its only two of transition metals: Ti(NMe2)4 with NH3 is ten million times too slow, for no known reason, and Fe(CO)4 with H2, which changes spin, 20,000 times too fast. Its 20 activation energies are off by 7 kJ/mol (42%), which missed. In that order CCSD(T), which lacks that Ti case, is off by 6%, 16%, elevenfold, eightfold and 21%. Four more cases have no calculated rate. Nearly all the rates are of silanes and germanes, and none is of Mo, W, Ru, Rh or Ir, nor of an exchange between centres, a silylation, an addition to an oxo or a transfer of O."], "members": [{"member": "Mo(acac)3 + AlH3 → MoH(acac)2 + AlH2(acac) (acac is acetylacetonate, C5H7O2) (Mo(acac)3 as a quartet) (MoH(acac)2 as a quartet)", "note": "Its own record has doubts.", "ωB97M-V": -63.0, "PW6B95-D3(BJ)": -72.5, "PBE0-D3(BJ)": -71.0, "r²SCAN-D4": -62.8}, {"member": "Mo(acac)3 + BH3 → MoH(acac)2 + BH2OC(CH3)(CHC(CH3)(O)) (acac is acetylacetonate, C5H7O2) (Mo(acac)3 as a quartet) (MoH(acac)2 as a quartet)", "ωB97M-V": 18.5, "PW6B95-D3(BJ)": 5.9, "PBE0-D3(BJ)": 3.6, "r²SCAN-D4": 21.9}, {"member": "Mo(acac)3 + CH3OH → Mo(CH3O)(acac)2 + Hacac (acac is acetylacetonate, C5H7O2) (Mo(acac)3 as a quartet) (Mo(CH3O)(acac)2 as a quartet)", "note": "Its own record has doubts.", "ωB97M-V": 133.6, "PW6B95-D3(BJ)": 126.1, "PBE0-D3(BJ)": 122.8, "r²SCAN-D4": 127.7}, {"member": "Mo(acac)3 + HCl → Mo(acac)2Cl + Hacac (acac is acetylacetonate, C5H7O2) (Mo(acac)3 as a quartet) (Mo(acac)2Cl as a quartet)", "note": "Its own record has doubts.", "ωB97M-V": 81.4, "PW6B95-D3(BJ)": 71.8, "PBE0-D3(BJ)": 68.1, "r²SCAN-D4": 85.0}, {"member": "Mo(acac)3 + HI → Mo(acac)2I + Hacac (acac is acetylacetonate, C5H7O2) (Mo(acac)3 as a quartet) (Mo(acac)2I as a quartet)", "note": "Its own record has doubts.", "ωB97M-V": 68.4, "PW6B95-D3(BJ)": 55.4, "PBE0-D3(BJ)": 50.9, "r²SCAN-D4": 72.9}, {"member": "Mo(acac)3 + SiH4 → Mo(SiH3)(acac)2 + Hacac (acac is acetylacetonate, C5H7O2) (Mo(acac)3 as a quartet) (Mo(SiH3)(acac)2 as a quartet)", "ωB97M-V": 173.9, "PW6B95-D3(BJ)": 161.5, "PBE0-D3(BJ)": 149.8, "r²SCAN-D4": 174.8}], "agreement": {"margin": 4.0, "all methods": {"on_each_member's_sign": {"agree": 5, "disagree": 0, "too_close_to_tell": 1}, "on_each_pair's_order": {"agree": 15, "disagree": 0}}, "PW6B95-D3(BJ) against ωB97M-V": {"on_each_member's_sign": {"agree": 6, "disagree": 0}, "on_each_pair's_order": {"agree": 15, "disagree": 0}, "mean_difference": -10.8, "mean_absolute_difference_as_percent_of_the_mean_size": 12.0, "mean_absolute_difference_in_changes_between_members_as_percent_of_their_mean_size": 2.6}, "PBE0-D3(BJ) against ωB97M-V": {"on_each_member's_sign": {"agree": 5, "disagree": 0, "too_close_to_tell": 1}, "on_each_pair's_order": {"agree": 15, "disagree": 0}, "mean_difference": -14.8, "mean_absolute_difference_as_percent_of_the_mean_size": 16.4, "mean_absolute_difference_in_changes_between_members_as_percent_of_their_mean_size": 6.6}, "r²SCAN-D4 against ωB97M-V": {"on_each_member's_sign": {"agree": 6, "disagree": 0}, "on_each_pair's_order": {"agree": 15, "disagree": 0}, "mean_difference": 1.12, "mean_absolute_difference_as_percent_of_the_mean_size": 3.4, "mean_absolute_difference_in_changes_between_members_as_percent_of_their_mean_size": 4.2}}}, {"quantity": "the enthalpy of the fastest path's highest saddle over the free reactants at 298 K, in kJ/mol", "methods_and_checks": ["Single points in def2-TZVPD in PySCF, on ωB97X-D3(BJ) structures (or in a few cases ωB97X-V's) that the learned potential OrbMol-v2 proposed, with harmonic thermal terms. Each is one reaction of free molecules in the gas, which was listed by rule, and the pair may react faster in another way. Against measurements on small molecules, ωB97M-V missed three of our five marks. Its reaction enthalpies are off by 7 kJ/mol on average (8%) in 27 cases with no transition metal, which passed, and by 20 (24%) in 14 with one, which missed. Its 16 rates of abstraction are off threefold on average, which passed. Its 12 other rates are off twentyfold, and their changes between like cases by 106%, which missed. The worst are its only two of transition metals: Ti(NMe2)4 with NH3 is ten million times too slow, for no known reason, and Fe(CO)4 with H2, which changes spin, 20,000 times too fast. Its 20 activation energies are off by 7 kJ/mol (42%), which missed. In that order CCSD(T), which lacks that Ti case, is off by 6%, 16%, elevenfold, eightfold and 21%. Four more cases have no calculated rate. Nearly all the rates are of silanes and germanes, and none is of Mo, W, Ru, Rh or Ir, nor of an exchange between centres, a silylation, an addition to an oxo or a transfer of O."], "members": [{"member": "Mo(acac)3 + AlH3 → MoH(acac)2 + AlH2(acac) (acac is acetylacetonate, C5H7O2) (Mo(acac)3 as a quartet) (MoH(acac)2 as a quartet)", "note": "Its own record has doubts.", "ωB97M-V": -64.1, "PW6B95-D3(BJ)": -74.4, "PBE0-D3(BJ)": -68.7, "r²SCAN-D4": -63.2}, {"member": "Mo(acac)3 + BH3 → MoH(acac)2 + BH2OC(CH3)(CHC(CH3)(O)) (acac is acetylacetonate, C5H7O2) (Mo(acac)3 as a quartet) (MoH(acac)2 as a quartet)", "ωB97M-V": 47.4, "PW6B95-D3(BJ)": 47.5, "PBE0-D3(BJ)": 45.4, "r²SCAN-D4": 54.9}, {"member": "Mo(acac)3 + CH3OH → Mo(CH3O)(acac)2 + Hacac (acac is acetylacetonate, C5H7O2) (Mo(acac)3 as a quartet) (Mo(CH3O)(acac)2 as a quartet)", "note": "Its own record has doubts.", "ωB97M-V": 62.9, "PW6B95-D3(BJ)": 62.5, "PBE0-D3(BJ)": 54.1, "r²SCAN-D4": 55.5}, {"member": "Mo(acac)3 + HI → Mo(acac)2I + Hacac (acac is acetylacetonate, C5H7O2) (Mo(acac)3 as a quartet) (Mo(acac)2I as a quartet)", "note": "Its own record has doubts.", "ωB97M-V": 39.6, "PW6B95-D3(BJ)": 35.0, "PBE0-D3(BJ)": 31.0, "r²SCAN-D4": 41.2}, {"member": "Mo(acac)3 + SiH4 → Mo(SiH3)(acac)2 + Hacac (acac is acetylacetonate, C5H7O2) (Mo(acac)3 as a quartet) (Mo(SiH3)(acac)2 as a quartet)", "ωB97M-V": 183.5, "PW6B95-D3(BJ)": 178.6, "PBE0-D3(BJ)": 161.9, "r²SCAN-D4": 164.1}], "agreement": {"margin": 4.0, "all methods": {"on_each_member's_sign": {"agree": 5, "disagree": 0}, "on_each_pair's_order": {"agree": 9, "disagree": 0, "too_close_to_tell": 1}}, "PW6B95-D3(BJ) against ωB97M-V": {"on_each_member's_sign": {"agree": 5, "disagree": 0}, "on_each_pair's_order": {"agree": 10, "disagree": 0}, "mean_difference": -4.02, "mean_absolute_difference_as_percent_of_the_mean_size": 5.1, "mean_absolute_difference_in_changes_between_members_as_percent_of_their_mean_size": 4.9}, "PBE0-D3(BJ) against ωB97M-V": {"on_each_member's_sign": {"agree": 5, "disagree": 0}, "on_each_pair's_order": {"agree": 10, "disagree": 0}, "mean_difference": -9.12, "mean_absolute_difference_as_percent_of_the_mean_size": 11.5, "mean_absolute_difference_in_changes_between_members_as_percent_of_their_mean_size": 8.4}, "r²SCAN-D4 against ωB97M-V": {"on_each_member's_sign": {"agree": 5, "disagree": 0}, "on_each_pair's_order": {"agree": 9, "disagree": 0, "too_close_to_tell": 1}, "mean_difference": -3.36, "mean_absolute_difference_as_percent_of_the_mean_size": 9.3, "mean_absolute_difference_in_changes_between_members_as_percent_of_their_mean_size": 12.1}}}]}